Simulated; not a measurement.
{"formula": "Y5Ni3", "space_group": "P6_3/mcm", "property": "Bader charges", "method": {"name": "r²SCAN, with Bader's analysis of the density", "program": "our DFT code", "known_error": "In our tests on over 100 crystals, our DFT code's and VASP's mean charges of an element differed by 0.01 e in the median, and by about 0.3 e at most, in perchlorates, where our DFT code's match a calculation with all the electrons."}, "notes": ["A Bader charge is not an oxidation state: in a salt it's usually smaller, and in an alloy it also counts how the atoms share the space.", "Our own script averages the atoms' charges, and gives any maximum of the density on a bond between two like atoms of a non-metal or metalloid to those atoms.", "Electrons between the atoms, as in an electride, count as an atom's unless the density has a maximum there."], "structure": {"cell": {"a": 8.194, "c": 6.214}, "sites": [["Y", "4d", "1/3", "2/3", 0], ["Y", "6g", 0.2486, 0, 0.25], ["Ni", "6g", 0.6016, 0, 0.25]], "relaxed_in": "r²SCAN", "starting_structure": "a guess, made by putting other elements into another crystal's structure, and relaxing or resizing it with learned potentials"}, "values": {"mean_charges_e": {"Y": 1.25, "Ni": -2.01}, "mean_basin_volumes_Å3": {"Y": 18.9, "Ni": 28.1}, "electrons_outside_the_atoms_per_formula_unit": 0.21}, "ground_state": {"method": "r²SCAN", "program": "our DFT code", "energy_above_hull_meV_per_atom": 87, "magnetic_order": "none"}, "notes_on_the_results": {"notes": ["The density has maxima away from the nuclei, whose 0.21 electrons per formula unit belong to no atom."]}, "run_times": {"this_property": ["Our DFT code, r²SCAN single point with Bader charges (16 atoms, 288 k-points): 56 s on 4 vCPUs (Intel Xeon)."]}}